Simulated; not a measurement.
{"series": "The cleavage of bcc Fe, with H between sites, 1 in 4 cells", "what_changes": "the plane", "about": "These values are gathered from the members' own records, and the series may have further members that aren't given here. A pair of members is compared in the methods that have both. The methods disagree on it if two put it in opposite orders, each by more than any stated margin, and it's otherwise too close to tell if one is within that margin. Signs are counted likewise. A percentage is null where the mean size is within the margin. Agreement between methods doesn't show that they're right.", "quantities": [{"quantity": "the change in the relaxed work of separation, in eV for each guest", "methods_and_checks": ["The work of separation is the energy to part the crystal at a cut, per unit area, and so is the sum of the two new faces' energies. The rigid one moves the two sides apart with no atom relaxed, and the traction is its slope with the opening. The relaxed work's change for each guest is the guest's energy on the new face less that in the crystal, which is the segregation energy in Rice and Wang's theory of embrittlement. A negative one weakens the crystal. The number of guests is fixed, as in a fast fracture, and every cell is neutral. PBEsol relaxed a member in VASP 6.6.1 (a patched build), and any other functional is a single point on its structures, strained to its own lattice but for HSE06 and r²SCAN+rVV10. On the cases calculated so far, the main method passed its check against published measurements, most of them taken from abstracts or at second hand: against hydrogen's measured heats of adsorption on metals, less those of solution, the sign was right in 16 of 16. The size was off by 27% (0.19 eV) at the median of 16, and typically 1.3 times the measured one, and the order was right in 96% of the pairs whose measurements differ by over 30%."], "members": [{"member": "(1 1 0)", "PBEsol": -1.07, "r2SCAN": -0.9, "RPBE": -0.88, "r2SCAN+rVV10": -0.9}, {"member": "(1 0 0)", "note": "r²SCAN+rVV10 gave no result for the clean crystal. Its run crashed, or ran out of time or memory.", "PBEsol": -0.81, "r2SCAN": -0.28, "RPBE": -0.47}], "agreement": {"margin": 0.03, "all methods": {"on_each_member's_sign": {"agree": 2, "disagree": 0}, "on_each_pair's_order": {"agree": 1, "disagree": 0}}, "r2SCAN against PBEsol": {"on_each_member's_sign": {"agree": 2, "disagree": 0}, "on_each_pair's_order": {"agree": 1, "disagree": 0}, "mean_difference": 0.35, "mean_absolute_difference_as_percent_of_the_mean_size": 37.2, "mean_absolute_difference_in_changes_between_members_as_percent_of_their_mean_size": 138.5}, "RPBE against PBEsol": {"on_each_member's_sign": {"agree": 2, "disagree": 0}, "on_each_pair's_order": {"agree": 1, "disagree": 0}, "mean_difference": 0.265, "mean_absolute_difference_as_percent_of_the_mean_size": 28.2, "mean_absolute_difference_in_changes_between_members_as_percent_of_their_mean_size": 57.7}}}, {"quantity": "the change in the peak of the rigid traction, in per cent", "methods_and_checks": ["The work of separation is the energy to part the crystal at a cut, per unit area, and so is the sum of the two new faces' energies. The rigid one moves the two sides apart with no atom relaxed, and the traction is its slope with the opening. The relaxed work's change for each guest is the guest's energy on the new face less that in the crystal, which is the segregation energy in Rice and Wang's theory of embrittlement. A negative one weakens the crystal. The number of guests is fixed, as in a fast fracture, and every cell is neutral. PBEsol relaxed a member in VASP 6.6.1 (a patched build), and any other functional is a single point on its structures, strained to its own lattice but for HSE06 and r²SCAN+rVV10. On the cases calculated so far, the main method passed its check against published measurements, most of them taken from abstracts or at second hand: against hydrogen's measured heats of adsorption on metals, less those of solution, the sign was right in 16 of 16. The size was off by 27% (0.19 eV) at the median of 16, and typically 1.3 times the measured one, and the order was right in 96% of the pairs whose measurements differ by over 30%."], "members": [{"member": "(1 1 0)", "PBEsol": -4.1, "r2SCAN": -0.3, "RPBE": -1.0, "r2SCAN+rVV10": -0.5}, {"member": "(1 0 0)", "note": "r²SCAN+rVV10 gave no result for the clean crystal. Its run crashed, or ran out of time or memory.", "PBEsol": -4.0, "r2SCAN": 1.7, "RPBE": -0.3}], "agreement": {"margin": 1.0, "all methods": {"on_each_member's_sign": {"agree": 0, "disagree": 1, "too_close_to_tell": 1}, "on_each_pair's_order": {"agree": 0, "disagree": 0, "too_close_to_tell": 1}}, "r2SCAN against PBEsol": {"on_each_member's_sign": {"agree": 0, "disagree": 1, "too_close_to_tell": 1}, "on_each_pair's_order": {"agree": 0, "disagree": 0, "too_close_to_tell": 1}, "mean_difference": 4.75, "mean_absolute_difference_as_percent_of_the_mean_size": 117.3, "mean_absolute_difference_in_changes_between_members_as_percent_of_their_mean_size": null}, "RPBE against PBEsol": {"on_each_member's_sign": {"agree": 0, "disagree": 0, "too_close_to_tell": 2}, "on_each_pair's_order": {"agree": 0, "disagree": 0, "too_close_to_tell": 1}, "mean_difference": 3.4, "mean_absolute_difference_as_percent_of_the_mean_size": 84.0, "mean_absolute_difference_in_changes_between_members_as_percent_of_their_mean_size": null}}}]}